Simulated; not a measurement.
{"series": "Adsorption of compounds of Mo on amorphous Si₂N₂O with 1.7 NH₂, 3.4 OH and 3.4 NH per nm²", "what_changes": "the ligands", "about": "These values are gathered from the members' own records, and the series may have further members that aren't given here. A pair of members is compared in the methods that have both. The methods disagree on it if two put it in opposite orders, each by more than any stated margin, and it's otherwise too close to tell if one is within that margin. Signs are counted likewise. A percentage is null where the mean size is within the margin. Agreement between methods doesn't show that they're right.", "quantities": [{"quantity": "adsorption energy, in eV", "methods_and_checks": ["Plane-wave PAW DFT, with one adsorbate in a periodic slab's cell. A learned potential proposed the poses, r²SCAN+rVV10 relaxed the best, and the other functionals took its lowest structure, which they relaxed again on metals and left as it was elsewhere, so another form may be lower in them. Each value is for the lowest structure found in which the adsorbate stays whole, counted from the clean slab and the free adsorbate, and is negative for binding. A member that reacted in every start, or in effect in its lowest structure, is missing. Reactions weren't searched for and no barrier was calculated, so a member with no remark on a lower product may be only metastable too. Members can also differ in their cell, as each one's coverage shows, and unlike surfaces in their slab's thickness and in how fully they're ended."], "members": [{"member": "MoOCl4", "note": "0.8 per nm²; Mo bonded to the surface's O at 2.41 Å, hydrogen-bonded; counted from a metastable form of the clean slab; its class is unchecked against measurements; its own record has a doubt", "r²SCAN+rVV10": -1.14, "rev-vdW-DF2": -0.97, "RPBE-D3": -0.98, "HSE06-D3": -1.26}, {"member": "MoCl5", "note": "0.8 per nm²; Mo bonded to the surface's O at 1.85 Å, hydrogen-bonded, with 1 O–H bond of the slab opened; counted from a metastable form of the clean slab; its class is unchecked against measurements", "r²SCAN+rVV10": -2.06, "rev-vdW-DF2": -1.83, "RPBE-D3": -1.8, "HSE06-D3": -2.25, "ωB97M-V": -2.09}, {"member": "MoF6", "note": "0.8 per nm²; Mo bonded to the surface's O at 1.83 Å, hydrogen-bonded, with 1 O–H bond of the slab opened; counted from a metastable form of the clean slab; its class is unchecked against measurements", "r²SCAN+rVV10": -1.29, "rev-vdW-DF2": -1.0, "RPBE-D3": -0.68, "HSE06-D3": -1.21, "ωB97M-V": -1.15}, {"member": "Mo(CO)6", "note": "0.8 per nm²; no bond to the surface; counted from a metastable form of the clean slab; its class is unchecked against measurements", "r²SCAN+rVV10": -0.63, "rev-vdW-DF2": -0.49, "RPBE-D3": -0.58, "HSE06-D3": -0.7, "ωB97M-V": -0.68}, {"member": "Mo(C6H6)2", "note": "0.8 per nm²; no bond to the surface; counted from a metastable form of the clean slab; its class is unchecked against measurements", "r²SCAN+rVV10": -0.83, "rev-vdW-DF2": -0.67, "RPBE-D3": -0.77, "HSE06-D3": -0.91, "ωB97M-V": -0.93}, {"member": "Mo(NMe2)4", "note": "0.8 per nm²; hydrogen-bonded; counted from a metastable form of the clean slab; its class is unchecked against measurements", "r²SCAN+rVV10": -0.85, "rev-vdW-DF2": -0.71, "RPBE-D3": -0.83, "HSE06-D3": -0.93, "ωB97M-V": -0.91}], "agreement": {"margin": 0.05, "all methods": {"on_each_member's_sign": {"agree": 6, "disagree": 0}, "on_each_pair's_order": {"agree": 11, "disagree": 3, "too_close_to_tell": 1}}, "rev-vdW-DF2 against r²SCAN+rVV10": {"on_each_member's_sign": {"agree": 6, "disagree": 0}, "on_each_pair's_order": {"agree": 13, "disagree": 0, "too_close_to_tell": 2}, "mean_difference": 0.188, "mean_absolute_difference_as_percent_of_the_mean_size": 16.6, "mean_absolute_difference_in_changes_between_members_as_percent_of_their_mean_size": 11.7}, "RPBE-D3 against r²SCAN+rVV10": {"on_each_member's_sign": {"agree": 6, "disagree": 0}, "on_each_pair's_order": {"agree": 11, "disagree": 3, "too_close_to_tell": 1}, "mean_difference": 0.193, "mean_absolute_difference_as_percent_of_the_mean_size": 17.1, "mean_absolute_difference_in_changes_between_members_as_percent_of_their_mean_size": 41.7}, "HSE06-D3 against r²SCAN+rVV10": {"on_each_member's_sign": {"agree": 6, "disagree": 0}, "on_each_pair's_order": {"agree": 13, "disagree": 0, "too_close_to_tell": 2}, "mean_difference": -0.0767, "mean_absolute_difference_as_percent_of_the_mean_size": 9.1, "mean_absolute_difference_in_changes_between_members_as_percent_of_their_mean_size": 17.0}, "ωB97M-V against r²SCAN+rVV10": {"on_each_member's_sign": {"agree": 5, "disagree": 0}, "on_each_pair's_order": {"agree": 9, "disagree": 0, "too_close_to_tell": 1}, "mean_difference": -0.02, "mean_absolute_difference_as_percent_of_the_mean_size": 6.7, "mean_absolute_difference_in_changes_between_members_as_percent_of_their_mean_size": 15.4}}}]}